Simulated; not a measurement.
{"material": "F-43m GaP(110) on R-3m Sr₃P₂O₈(0001)", "family": "junctions of semiconductors and insulators", "design": {"substrate": "Sr3P2O8", "film": "GaP", "fit": 1}, "method": "One abrupt interface between two stoichiometric slabs in vacuum, at 0 K, with the film strained to the substrate. Indices are on the axes of each space group's standard setting. Each crystal was relaxed beforehand in r²SCAN+rVV10 in VASP. The learned potential PET-MAD ranked its faces and endings, and with D3 chose the arrangement, and but for magnetic metals and some other magnets set the film's thinning and inner displacements and each slab's far face, which DFT holds as they are. r²SCAN+rVV10 in our DFT code (PAW, 480 eV, dipole correction) relaxed up to 6 Å on each side of the interface, and the same atoms of each slab alone, for up to three pairs of endings. The values are those of the pair with the highest work of separation less the cost of its two cuts, which is the potential's less what the bare slabs gain in DFT. Band edges are those of the unstrained bulk crystals in HSE06, plus any spin–orbit shift from r²SCAN in VASP, lined up by the atoms' potentials in each slab's middle, and followed to the interface along any field there.", "check_against_measurements": {"summary": "The valence offsets were compared with published measurements on 103 pairs, whatever face was measured, and the conduction offsets on 40, many of them derived from measured gaps. They were 0.91 and 0.93 eV off (root mean square). Half of the valence offsets were within 0.38 eV, but 19 missed by over 1 eV, and the worst by 3.9 eV. Sorted afterwards, those with a face that is said to be made neutral by a partly filled plane, or with a warning of a field, did no better than predicting no change, and those with a gap of over 6 eV were about 1.2 eV off. The work and the dipole are unchecked. About a fifth of the library was added after this comparison: most of its magnets, ordered alloys and semimetals, every crystal of over 24 atoms, and those with Pr, Nd or a noble gas.", "properties": {"valence offset": {"bar": "missed, with a mean error in a change of 0.92 eV, against a bar of 0.35 and 1.76 for predicting no change", "least_change_taken_as_resolved": "0.95 eV"}, "conduction offset": {"bar": "missed, with a mean error in a change of 0.70 eV, against a bar of 0.35 and 1.42 for predicting no change", "least_change_taken_as_resolved": "0.95 eV"}}}, "known_limit": "Our DFT code often warns that a k-mesh, which is shifted off Γ, lacks the crystal's symmetry. For 107 bulk crystals with that warning, the HSE06 gaps were within 0.1 eV of VASP's. Its effect on the slabs is untested.", "warnings": ["Nothing tests how far the two crystals would react in time, or whether this interface could be grown. Other faces, endings or oxygen contents can give very different values."], "substrate": {"formula": "Sr3P2O8", "space_group": "R-3m", "lattice_lengths_A": [5.363, 5.363, 19.742], "face": "(0001)", "cells_in_the_ending": 1, "outer_planes_before_relaxing": "Sr, O₃ at 0.5 Å, P at 1.1 Å, SrO₂ at 2.5 Å", "on_the_relaxed_bare_face": "each element's outermost atom lies at a depth of 0.0 Å for Sr, 0.4 Å for O and 0.9 Å for P", "hse06_gap_eV": 7.53, "r2scan_rvv10_gap_without_spin_orbit_coupling_eV": 6.48, "spin_orbit_coupling_included": true, "bare_ionisation_energy_eV": 5.42, "bare_electron_affinity_eV": -2.11}, "film": {"formula": "GaP", "space_group": "F-43m", "lattice_lengths_A": [5.434, 5.434, 5.434], "face": "(110)", "cells_in_the_ending": 1, "outer_planes_before_relaxing": "GaP, GaP at 1.9 Å", "on_the_relaxed_bare_face": "each element's outermost atom lies at a depth of 0.0 Å for P and 0.6 Å for Ga", "note": "The lattice lengths are the unstrained crystal's, and the bare levels the strained film's.", "hse06_gap_eV": 2.21, "r2scan_rvv10_gap_without_spin_orbit_coupling_eV": 1.79, "spin_orbit_coupling_included": true, "bare_ionisation_energy_eV": 5.67, "bare_electron_affinity_eV": 3.46}, "fit": "5 cells of GaP(110) on 4 of Sr₃P₂O₈(0001), with [001] along [1-210], in 99.6 Å² and 256 atoms; the film is strained by −1.3% and −3.3% in the plane and +1.2% along its normal", "values": {"valence_offset_eV": 0.2, "conduction_offset_eV": -5.12, "work_of_separation_J_per_m2": 0.27, "shortest_distance_across_A": 3.17, "interface_dipole_eV": 0.45, "alignment": "straddling (type I), with the lower conduction edge in GaP and the higher valence edge in GaP"}, "standard_errors": {}, "definitions": {"valence_offset_eV": "The film's valence edge less the substrate's.", "conduction_offset_eV": "The film's conduction edge less the substrate's.", "work_of_separation_J_per_m2": "The energy to part the interface into two relaxed slabs, with the film still strained.", "shortest_distance_across_A": "The shortest distance between an atom of the substrate and one of the film.", "interface_dipole_eV": "How far joining raises the film's levels against the substrate's, from where a common vacuum level puts them."}, "search": ["the learned potential PET-MAD, with D3's dispersion, relaxed 32 placings, and has a work of separation of 0.34 J/m² for this one", "Sr₃P₂O₈ ends, before relaxing and in one cell of its face, in Sr, O₃ at 0.5 Å, P at 1.1 Å, SrO₂ at 2.5 Å", "GaP ends, before relaxing and in one cell of its face, in GaP, GaP at 1.9 Å"], "other_endings": [], "bonding": "shortest distance across 3.17 Å (P–Sr, the film's atom first); contacts within 1.17 times their covalent radii and 0.7 Å of both atoms' shortest: P–Sr 3.0 per nm² at 3.17–3.30 Å, Ga–Sr 1.0 per nm² at 3.64 Å", "structure": {"cell_A": [[5.363, 0.0, 0.0], [0.0, 18.579, 0.0], [0.0, 0.0, 51.84]], "symbols": "Sr O O O P O Sr O P O O O Sr Sr O O O P O Sr O P O O O Sr Sr O O O P O Sr O P O O O Sr Sr O O O P O Sr O P O O O Sr Sr O O O P O Sr O P O O O Sr Sr O O O P O Sr O P O O O Sr Sr O O O P O Sr O P O O O Sr Sr O O O P O Sr O P O O O Sr Sr O O O P O Sr O P O O O Sr Sr O O O P O Sr O P O O O Sr Sr O O O P O Sr O P O O O Sr Sr O O O P O Sr O P O O O Sr Ga P Ga P Ga P Ga P Ga P Ga P Ga P Ga P Ga P Ga P Ga P Ga P Ga P Ga P Ga P Ga P Ga P Ga P Ga P Ga P Ga P Ga P Ga P Ga P Ga P Ga P Ga P Ga P Ga P Ga P Ga P Ga P Ga P Ga P Ga P Ga P Ga P Ga P Ga P Ga P Ga P Ga P Ga P Ga P Ga P Ga P Ga P Ga P Ga P Ga P", "substrate_atoms": 156, "positions_from_the_learned_potential_A": [[0.0, 18.58, 6.57], [3.94, 2.27, 6.94], [1.43, 2.28, 6.94], [2.67, 0.1, 6.93], [2.68, 1.55, 7.48], [5.36, 18.57, 8.88], [0.0, 3.1, 8.88], [2.68, 1.54, 9.02], [5.36, 18.58, 10.41], [1.42, 3.92, 10.92], [3.94, 3.91, 10.92], [0.0, 1.46, 10.92], [2.68, 1.55, 11.44], [-0.0, 3.1, 13.0], [1.26, 0.73, 13.54], [4.11, 0.73, 13.54], [2.68, 3.19, 13.54], [2.68, 4.64, 14.06], [0.0, 3.1, 15.43], [2.68, 1.55, 15.51], [2.68, 4.64, 15.59], [0.0, 3.1, 16.96], [4.11, 2.37, 17.49], [1.26, 2.37, 17.49], [-0.0, 4.55, 17.49], [2.68, 4.64, 18.03], [2.68, 1.55, 19.58], [1.29, 3.82, 20.1], [4.13, 3.83, 20.07], [0.02, 1.64, 20.08], [0.02, 3.09, 20.6], [2.81, 1.53, 21.99], [5.29, 0.01, 22.13], [0.0, 3.09, 22.13], [2.71, 1.55, 23.53], [1.41, 0.85, 23.98], [3.91, 0.81, 24.14], [2.71, 3.0, 24.05], [0.07, 3.09, 24.48], [2.68, 4.64, 6.57], [1.26, 6.91, 6.94], [4.12, 6.93, 6.94], [5.35, 4.75, 6.93], [5.36, 6.19, 7.48], [2.68, 4.64, 8.88], [2.68, 7.75, 8.88], [5.36, 6.18, 9.02], [2.68, 4.64, 10.41], [4.1, 8.56, 10.92], [1.26, 8.56, 10.92], [2.68, 6.1, 10.92], [5.36, 6.19, 11.44], [2.68, 7.74, 13.0], [3.94, 5.37, 13.54], [1.42, 5.37, 13.54], [-0.0, 7.84, 13.54], [5.36, 9.29, 14.06], [2.68, 7.74, 15.43], [5.36, 6.19, 15.51], [5.36, 9.29, 15.59], [2.68, 7.74, 16.96], [1.42, 7.02, 17.49], [3.94, 7.02, 17.49], [2.68, 9.19, 17.49], [-0.0, 9.29, 18.03], [5.36, 6.19, 19.58], [3.91, 8.47, 20.06], [1.38, 8.46, 20.08], [2.65, 6.28, 20.08], [2.65, 7.74, 20.59], [5.19, 6.18, 21.98], [2.78, 4.64, 22.14], [2.65, 7.75, 22.12], [5.33, 6.18, 23.52], [4.12, 5.44, 24.15], [1.26, 5.46, 23.95], [5.35, 7.63, 24.05], [2.59, 7.74, 24.45], [0.0, 9.29, 6.57], [3.94, 11.55, 6.94], [1.43, 11.57, 6.94], [2.67, 9.39, 6.93], [2.68, 10.84, 7.48], [5.36, 9.28, 8.88], [0.0, 12.39, 8.88], [2.68, 10.83, 9.02], [5.36, 9.29, 10.41], [1.42, 13.21, 10.92], [3.94, 13.2, 10.92], [0.0, 10.75, 10.92], [2.68, 10.84, 11.44], [-0.0, 12.39, 13.0], [1.26, 10.02, 13.54], [4.11, 10.02, 13.54], [2.68, 12.48, 13.54], [2.68, 13.93, 14.06], [0.0, 12.39, 15.43], [2.68, 10.84, 15.51], [2.68, 13.93, 15.59], [0.0, 12.39, 16.96], [4.11, 11.66, 17.49], [1.26, 11.66, 17.49], [-0.0, 13.84, 17.49], [2.68, 13.93, 18.03], [2.68, 10.84, 19.58], [1.3, 13.11, 20.09], [4.14, 13.11, 20.07], [0.03, 10.93, 20.1], [0.03, 12.39, 20.61], [2.86, 10.88, 21.99], [5.26, 9.28, 22.14], [0.03, 12.4, 22.14], [2.72, 10.84, 23.52], [1.41, 10.14, 23.92], [3.9, 10.06, 24.13], [2.72, 12.27, 24.1], [0.12, 12.4, 24.5], [2.68, 13.93, 6.57], [1.26, 16.2, 6.94], [4.12, 16.22, 6.94], [5.35, 14.04, 6.93], [5.36, 15.48, 7.48], [2.68, 13.93, 8.88], [2.68, 17.04, 8.88], [5.36, 15.47, 9.02], [2.68, 13.93, 10.41], [4.1, 17.85, 10.92], [1.26, 17.85, 10.92], [2.68, 15.39, 10.92], [5.36, 15.48, 11.44], [2.68, 17.03, 13.0], [3.94, 14.66, 13.54], [1.42, 14.66, 13.54], [-0.0, 17.13, 13.54], [5.36, 18.58, 14.06], [2.68, 17.03, 15.43], [5.36, 15.48, 15.51], [5.36, 18.58, 15.59], [2.68, 17.03, 16.96], [1.42, 16.3, 17.49], [3.94, 16.3, 17.49], [2.68, 18.48, 17.49], [-0.0, 18.58, 18.03], [5.36, 15.48, 19.58], [3.91, 17.76, 20.06], [1.39, 17.76, 20.07], [2.65, 15.57, 20.08], [2.65, 17.03, 20.59], [5.19, 15.46, 21.97], [2.8, 13.9, 22.14], [2.64, 17.05, 22.11], [5.34, 15.48, 23.5], [4.14, 14.74, 24.15], [1.28, 14.78, 23.93], [5.35, 16.93, 24.02], [2.63, 17.02, 24.43], [0.16, 13.9, 44.64], [4.35, 12.05, 45.27], [3.23, 12.05, 43.18], [1.85, 13.91, 43.07], [0.52, 13.91, 41.12], [4.5, 12.05, 41.17], [3.22, 12.05, 39.21], [1.85, 13.91, 39.21], [0.54, 13.91, 37.27], [4.53, 12.05, 37.27], [3.22, 12.05, 35.32], [1.85, 13.91, 35.32], [0.54, 13.91, 33.38], [4.53, 12.05, 33.38], [3.22, 12.05, 31.46], [1.83, 13.9, 31.42], [0.56, 13.89, 29.43], [4.53, 12.05, 29.51], [2.84, 12.03, 27.95], [1.68, 13.89, 27.34], [0.16, 17.62, 44.64], [4.35, 15.76, 45.27], [3.23, 15.76, 43.18], [1.85, 17.62, 43.07], [0.52, 17.62, 41.12], [4.5, 15.77, 41.17], [3.22, 15.77, 39.21], [1.85, 17.63, 39.21], [0.54, 17.63, 37.27], [4.53, 15.77, 37.27], [3.22, 15.77, 35.32], [1.85, 17.63, 35.32], [0.54, 17.63, 33.38], [4.53, 15.77, 33.38], [3.21, 15.76, 31.47], [1.83, 17.63, 31.41], [0.52, 17.62, 29.45], [4.53, 15.74, 29.52], [2.85, 15.73, 27.96], [1.68, 17.6, 27.39], [0.16, 2.76, 44.64], [4.35, 0.9, 45.27], [3.23, 0.9, 43.18], [1.85, 2.76, 43.07], [0.52, 2.76, 41.12], [4.5, 0.9, 41.17], [3.22, 0.9, 39.21], [1.85, 2.76, 39.21], [0.54, 2.76, 37.27], [4.53, 0.9, 37.27], [3.22, 0.9, 35.32], [1.85, 2.76, 35.32], [0.54, 2.76, 33.38], [4.53, 0.9, 33.38], [3.22, 0.91, 31.45], [1.83, 2.76, 31.41], [0.57, 2.76, 29.42], [4.53, 0.92, 29.49], [2.88, 0.89, 27.89], [1.72, 2.77, 27.34], [0.16, 6.47, 44.64], [4.35, 4.61, 45.27], [3.23, 4.62, 43.18], [1.85, 6.48, 43.07], [0.52, 6.48, 41.12], [4.5, 4.62, 41.17], [3.22, 4.62, 39.21], [1.85, 6.48, 39.21], [0.54, 6.48, 37.27], [4.53, 4.62, 37.27], [3.22, 4.62, 35.32], [1.85, 6.48, 35.32], [0.54, 6.48, 33.38], [4.53, 4.62, 33.38], [3.22, 4.62, 31.45], [1.83, 6.47, 31.42], [0.54, 6.49, 29.44], [4.54, 4.62, 29.49], [2.87, 4.65, 27.92], [1.68, 6.51, 27.36], [0.16, 10.19, 44.64], [4.35, 8.33, 45.27], [3.23, 8.33, 43.18], [1.85, 10.19, 43.07], [0.52, 10.19, 41.12], [4.5, 8.34, 41.17], [3.22, 8.34, 39.21], [1.85, 10.19, 39.21], [0.54, 10.19, 37.27], [4.53, 8.34, 37.27], [3.22, 8.34, 35.32], [1.85, 10.19, 35.32], [0.54, 10.19, 33.38], [4.53, 8.34, 33.38], [3.2, 8.34, 31.48], [1.83, 10.2, 31.42], [0.56, 10.2, 29.44], [4.54, 8.35, 29.55], [2.85, 8.36, 28.01], [1.68, 10.18, 27.34]], "relaxed_positions_A": [[0.0, 18.58, 6.57], [3.94, 2.27, 6.94], [1.43, 2.28, 6.94], [2.67, 0.1, 6.93], [2.68, 1.55, 7.48], [5.36, 18.57, 8.88], [0.0, 3.1, 8.88], [2.68, 1.54, 9.02], [5.36, 18.58, 10.41], [1.42, 3.92, 10.92], [3.94, 3.91, 10.92], [0.0, 1.46, 10.92], [2.68, 1.55, 11.44], [0.0, 3.1, 13.0], [1.26, 0.73, 13.54], [4.11, 0.73, 13.54], [2.68, 3.19, 13.54], [2.68, 4.64, 14.06], [0.0, 3.1, 15.43], [2.68, 1.55, 15.51], [2.68, 4.64, 15.59], [0.0, 3.1, 16.96], [4.11, 2.37, 17.49], [1.26, 2.37, 17.49], [0.0, 4.55, 17.49], [2.68, 4.64, 18.03], [2.68, 1.55, 19.58], [1.29, 3.82, 20.12], [4.13, 3.83, 20.1], [0.02, 1.64, 20.1], [0.02, 3.1, 20.61], [2.82, 1.52, 22.04], [5.28, 0.02, 22.14], [0.01, 3.09, 22.15], [2.7, 1.55, 23.58], [1.4, 0.86, 24.03], [3.9, 0.81, 24.21], [2.7, 3.0, 24.09], [0.04, 3.1, 24.47], [2.68, 4.64, 6.57], [1.26, 6.91, 6.94], [4.12, 6.93, 6.94], [5.35, 4.75, 6.93], [5.36, 6.19, 7.48], [2.68, 4.64, 8.88], [2.68, 7.75, 8.88], [5.36, 6.18, 9.02], [2.68, 4.64, 10.41], [4.1, 8.56, 10.92], [1.26, 8.56, 10.92], [2.68, 6.1, 10.92], [5.36, 6.19, 11.44], [2.68, 7.74, 13.0], [3.94, 5.37, 13.54], [1.42, 5.37, 13.54], [0.0, 7.84, 13.54], [5.36, 9.29, 14.06], [2.68, 7.74, 15.43], [5.36, 6.19, 15.51], [5.36, 9.29, 15.59], [2.68, 7.74, 16.96], [1.42, 7.02, 17.49], [3.94, 7.02, 17.49], [2.68, 9.19, 17.49], [0.0, 9.29, 18.03], [5.36, 6.19, 19.58], [3.92, 8.48, 20.09], [1.39, 8.47, 20.1], [2.66, 6.28, 20.1], [2.66, 7.75, 20.6], [5.21, 6.17, 22.02], [2.77, 4.64, 22.14], [2.66, 7.76, 22.13], [5.33, 6.19, 23.56], [4.12, 5.46, 24.19], [1.26, 5.47, 24.01], [5.36, 7.64, 24.08], [2.62, 7.75, 24.44], [0.0, 9.29, 6.57], [3.94, 11.55, 6.94], [1.43, 11.57, 6.94], [2.67, 9.39, 6.93], [2.68, 10.84, 7.48], [5.36, 9.28, 8.88], [0.0, 12.39, 8.88], [2.68, 10.83, 9.02], [5.36, 9.29, 10.41], [1.42, 13.21, 10.92], [3.94, 13.2, 10.92], [0.0, 10.75, 10.92], [2.68, 10.84, 11.44], [0.0, 12.39, 13.0], [1.26, 10.02, 13.54], [4.11, 10.02, 13.54], [2.68, 12.48, 13.54], [2.68, 13.93, 14.06], [0.0, 12.39, 15.43], [2.68, 10.84, 15.51], [2.68, 13.93, 15.59], [0.0, 12.39, 16.96], [4.11, 11.66, 17.49], [1.26, 11.66, 17.49], [0.0, 13.84, 17.49], [2.68, 13.93, 18.03], [2.68, 10.84, 19.58], [1.3, 13.11, 20.12], [4.14, 13.11, 20.1], [0.03, 10.93, 20.12], [0.03, 12.39, 20.62], [2.83, 10.9, 22.03], [5.28, 9.29, 22.14], [0.02, 12.4, 22.16], [2.71, 10.84, 23.57], [1.41, 10.14, 23.99], [3.91, 10.08, 24.16], [2.71, 12.27, 24.16], [0.08, 12.4, 24.49], [2.68, 13.93, 6.57], [1.26, 16.2, 6.94], [4.12, 16.22, 6.94], [5.35, 14.04, 6.93], [5.36, 15.48, 7.48], [2.68, 13.93, 8.88], [2.68, 17.04, 8.88], [5.36, 15.47, 9.02], [2.68, 13.93, 10.41], [4.1, 17.85, 10.92], [1.26, 17.85, 10.92], [2.68, 15.39, 10.92], [5.36, 15.48, 11.44], [2.68, 17.03, 13.0], [3.94, 14.66, 13.54], [1.42, 14.66, 13.54], [0.0, 17.13, 13.54], [5.36, 18.58, 14.06], [2.68, 17.03, 15.43], [5.36, 15.48, 15.51], [5.36, 18.58, 15.59], [2.68, 17.03, 16.96], [1.42, 16.3, 17.49], [3.94, 16.3, 17.49], [2.68, 18.48, 17.49], [0.0, 18.58, 18.03], [5.36, 15.48, 19.58], [3.92, 17.76, 20.08], [1.39, 17.76, 20.1], [2.66, 15.57, 20.1], [2.66, 17.03, 20.6], [5.21, 15.44, 22.0], [2.78, 13.9, 22.14], [2.66, 17.04, 22.13], [5.34, 15.48, 23.54], [4.14, 14.74, 24.18], [1.28, 14.78, 23.99], [5.35, 16.93, 24.04], [2.64, 17.02, 24.41], [0.16, 13.9, 44.65], [4.36, 12.04, 45.27], [3.23, 12.04, 43.18], [1.85, 13.9, 43.07], [0.53, 13.9, 41.13], [4.51, 12.05, 41.18], [3.23, 12.05, 39.21], [1.85, 13.91, 39.21], [0.55, 13.9, 37.27], [4.53, 12.05, 37.27], [3.23, 12.05, 35.33], [1.85, 13.91, 35.33], [0.55, 13.9, 33.38], [4.53, 12.05, 33.38], [3.22, 12.05, 31.45], [1.83, 13.9, 31.42], [0.57, 13.89, 29.4], [4.53, 12.04, 29.49], [2.83, 12.03, 27.91], [1.66, 13.89, 27.3], [0.16, 17.62, 44.65], [4.36, 15.76, 45.27], [3.23, 15.76, 43.18], [1.85, 17.62, 43.07], [0.53, 17.62, 41.13], [4.51, 15.76, 41.18], [3.23, 15.76, 39.21], [1.85, 17.62, 39.21], [0.55, 17.62, 37.27], [4.53, 15.76, 37.27], [3.23, 15.76, 35.33], [1.85, 17.62, 35.33], [0.55, 17.62, 33.38], [4.53, 15.76, 33.38], [3.21, 15.76, 31.46], [1.83, 17.62, 31.42], [0.54, 17.62, 29.44], [4.54, 15.74, 29.52], [2.85, 15.73, 27.95], [1.66, 17.6, 27.37], [0.16, 2.75, 44.65], [4.36, 0.89, 45.27], [3.23, 0.9, 43.18], [1.85, 2.75, 43.07], [0.53, 2.76, 41.13], [4.51, 0.9, 41.18], [3.23, 0.9, 39.21], [1.85, 2.76, 39.21], [0.55, 2.76, 37.27], [4.53, 0.9, 37.27], [3.23, 0.9, 35.33], [1.85, 2.76, 35.33], [0.55, 2.76, 33.38], [4.53, 0.9, 33.38], [3.22, 0.9, 31.44], [1.83, 2.76, 31.41], [0.59, 2.76, 29.4], [4.54, 0.91, 29.48], [2.88, 0.89, 27.85], [1.71, 2.77, 27.3], [0.16, 6.47, 44.65], [4.36, 4.61, 45.27], [3.23, 4.61, 43.18], [1.85, 6.47, 43.07], [0.53, 6.47, 41.13], [4.51, 4.61, 41.18], [3.23, 4.62, 39.21], [1.85, 6.47, 39.21], [0.55, 6.47, 37.27], [4.53, 4.62, 37.27], [3.23, 4.62, 35.33], [1.85, 6.47, 35.33], [0.55, 6.47, 33.38], [4.53, 4.62, 33.38], [3.22, 4.61, 31.44], [1.83, 6.47, 31.42], [0.55, 6.48, 29.43], [4.54, 4.61, 29.48], [2.88, 4.65, 27.88], [1.67, 6.5, 27.34], [0.16, 10.18, 44.65], [4.36, 8.33, 45.27], [3.23, 8.33, 43.18], [1.85, 10.19, 43.07], [0.53, 10.19, 41.13], [4.51, 8.33, 41.18], [3.23, 8.33, 39.21], [1.85, 10.19, 39.21], [0.55, 10.19, 37.27], [4.53, 8.33, 37.27], [3.23, 8.33, 35.33], [1.85, 10.19, 35.33], [0.55, 10.19, 33.38], [4.53, 8.33, 33.38], [3.21, 8.34, 31.47], [1.83, 10.2, 31.42], [0.57, 10.2, 29.41], [4.54, 8.35, 29.54], [2.84, 8.36, 28.01], [1.65, 10.18, 27.3]], "largest_force_eV_per_A": 0.073}, "run_times": ["structure search with the learned potential PET-MAD and D3 (256 atoms): 1,431 s on 16 vCPUs (AMD EPYC).", "r²SCAN+rVV10 potentials and edges of a bulk crystal in our DFT code, 2 runs (2 to 13 atoms): 3 to 6 s each on 16 vCPUs (AMD EPYC).", "HSE06 band edges of a bulk crystal in our DFT code, 2 runs (2 to 13 atoms): 8 to 11 s each on 16 vCPUs (AMD EPYC, Intel Xeon).", "r²SCAN+rVV10 relaxation of a slab in our DFT code, 3 runs (100 to 256 atoms): 125 to 1,573 s each on 16 vCPUs (Intel Xeon).", "r²SCAN+rVV10 single point of a slab in our DFT code, 3 runs (100 to 256 atoms): 58 to 418 s each on 16 vCPUs (Intel Xeon)."]}